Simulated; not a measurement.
{"subject": "Segregation of Ga to the Σ17 (410)[001] symmetric tilt boundary of Cu (fcc)", "series": ["Guests at the Σ17 (410)[001] symmetric tilt boundary of Cu (fcc), in which the guest changes", "Ga at the grain boundaries of Cu (fcc), in which the boundary changes", "Ga at the Σ17 (410)[001] symmetric tilt boundary of fcc metals, in which the host changes"], "method": "Plane-wave PAW r²SCAN, at a cutoff of 450 eV, with no spin–orbit coupling, zero-point energy or entropy. The periodic cell has 162 sites and one guest for every 0.79 nm² of the boundary, 9.1 Å from its images. Its size is fixed, and its second boundary, whose atoms are held, is 12.0 Å away. The learned potential PET-MAD proposed forms at the boundary from 24 starts. r²SCAN relaxed 8 of those forms, mostly the likeliest to be lowest. The perfect crystal, in a cell of 108 sites, was searched likewise. The starts had the guest both on sites and in holes, and an atom that it replaces goes to the perfect crystal. A guest beside a vacancy wasn't tried, and a large one may lie lower there. Relaxations ran to 0.015 eV/Å, looser than the program's default, on 4 k-points with a Gaussian smearing of 0.25 eV. Each energy is a single point on 32 k-points, at a smearing of 0.15 eV, with a search for lower electronic states, extrapolated to no smearing. In those the program solves a few k-points and interpolates to the rest, which isn't its default, and the search's trials take a coarser mesh. The other cells' meshes are about as dense. The other methods are such single points on r²SCAN's lowest structures, scaled to their own volume of Cu: PBEsol (360 eV, lengths × 0.9964) and RPBE (360 eV, lengths × 1.0269). Neighbours are an element's atoms up to 1.25 times as far as its nearest. A segregation energy is a form's energy less that of the guest's lowest form in the perfect crystal, so a negative one means that the boundary binds it. Whether the guest would dissolve or precipitate isn't tested.", "known_errors": "In our tests on 14 cases in metals, twice the area moved the lowest segregation energy by 0.04 eV on average (6% of the mean size, and at most 0.20 eV), and the change in the work of separation by 0.05 eV on average (5% of the mean size, and at most 0.39 eV). Harder searches on other potentials found a form over 0.05 eV lower, in the bulk or at the boundary, in none of 40 random cases, and on the faces in 1 of 40.", "lab_check": "This sort missed its lab check, of segregation energies in metals. Differences between guests' enthalpies in one metal were off by 0.43 eV, or 139% of their measured size. The median of three of our higher-energy boundaries stood for a polycrystal. Ours is the lowest site's energy at 0 K, while a measurement is made hot, and averages over many sites.", "clean_boundary": {"method": "r²SCAN", "crystal": "fcc", "sigma": 17, "disorientation_deg": 28.07, "energy_J_m2": 0.984, "excess_volume_A": 0.25, "work_of_separation_J_m2": 2.79, "roomiest_hole_radius_A": 2.03, "roomiest_hole_radius_in_the_bulk_A": 1.79, "repeat_in_coincidence_cells": 1, "found_by": "A search of 1,750 trials on interatomic potentials, ranked by the learned PET-MAD, varied the grains' slide, the boundary's number of atoms and its repeat, at the crystal's composition. r²SCAN relaxed the lowest candidates, and this is the lowest of those that ended soundly, or the simplest that ties with it."}, "in_the_perfect_crystal": [{"form": "in place of Cu", "r²SCAN": {"site_without_the_guest": {"neighbours": "12 Cu at a mean 2.53 Å", "Voronoi_volume_A3": 11.4}, "guest_to_neighbours_A": {"Cu": [2.55, 2.55, 2.55, 2.55, 2.55, 2.55, 2.55, 2.55, 2.55, 2.55, 2.55, 2.55]}, "guest_Voronoi_volume_A3": 11.7, "largest_move_of_the_host_A": 0.02, "guest_Bader_charge_e": 0.27}}], "at_the_boundary": [{"form": "in place of Cu, 1.1 Å from the plane", "such_places_per_nm2": 7.59, "r²SCAN": {"site_without_the_guest": {"neighbours": "10 Cu at a mean 2.48 Å", "Voronoi_volume_A3": 11.9}, "guest_to_neighbours_A": {"Cu": [2.32, 2.39, 2.45, 2.46, 2.46, 2.53, 2.6, 2.6, 2.7, 2.7]}, "guest_Voronoi_volume_A3": 12.4, "largest_move_of_the_host_A": 0.12, "guest_Bader_charge_e": 0.24, "segregation_energy_eV": -0.17}}, {"form": "in place of Cu, on the plane (the roomiest site)", "such_places_per_nm2": 3.79, "r²SCAN": {"site_without_the_guest": {"neighbours": "14 Cu at a mean 2.78 Å", "Voronoi_volume_A3": 14.5}, "guest_to_neighbours_A": {"Cu": [2.59, 2.59, 2.63, 2.64, 2.65, 2.65, 2.89, 2.9, 2.91, 2.92, 2.92, 2.93, 2.98, 3.0]}, "guest_Voronoi_volume_A3": 14.7, "largest_move_of_the_host_A": 0.05, "guest_Bader_charge_e": 0.3, "segregation_energy_eV": -0.15}}, {"form": "in place of Cu, on the plane", "such_places_per_nm2": 3.79, "r²SCAN": {"site_without_the_guest": {"neighbours": "12 Cu at a mean 2.58 Å", "Voronoi_volume_A3": 12.3}, "guest_to_neighbours_A": {"Cu": [2.55, 2.55, 2.59, 2.59, 2.59, 2.59, 2.62, 2.62, 2.63, 2.63, 2.71, 2.72]}, "guest_Voronoi_volume_A3": 12.7, "largest_move_of_the_host_A": 0.07, "guest_Bader_charge_e": 0.24, "segregation_energy_eV": -0.09}}, {"form": "in place of Cu, 2.2 Å from the plane", "such_places_per_nm2": 7.59, "r²SCAN": {"site_without_the_guest": {"neighbours": "12 Cu at a mean 2.58 Å", "Voronoi_volume_A3": 11.9}, "guest_to_neighbours_A": {"Cu": [2.38, 2.45, 2.45, 2.54, 2.55, 2.55, 2.57, 2.63, 2.63, 2.64]}, "guest_Voronoi_volume_A3": 12.4, "largest_move_of_the_host_A": 0.16, "guest_Bader_charge_e": 0.25, "segregation_energy_eV": -0.06}}, {"form": "in place of Cu, on the plane (the tightest site)", "such_places_per_nm2": 3.79, "r²SCAN": {"site_without_the_guest": {"neighbours": "10 Cu at a mean 2.42 Å", "Voronoi_volume_A3": 10.8}, "guest_to_neighbours_A": {"Cu": [2.39, 2.39, 2.41, 2.41, 2.41, 2.41, 2.46, 2.46, 2.55, 2.56]}, "guest_Voronoi_volume_A3": 11.1, "largest_move_of_the_host_A": 0.04, "guest_Bader_charge_e": 0.21, "segregation_energy_eV": -0.02}}, {"form": "in place of Cu, 2.7 Å from the plane", "such_places_per_nm2": 7.59, "r²SCAN": {"site_without_the_guest": {"neighbours": "12 Cu at a mean 2.55 Å", "Voronoi_volume_A3": 11.6}, "guest_to_neighbours_A": {"Cu": [2.45, 2.45, 2.5, 2.53, 2.54, 2.54, 2.54, 2.54, 2.6, 2.62, 2.62]}, "guest_Voronoi_volume_A3": 12.0, "largest_move_of_the_host_A": 0.15, "guest_Bader_charge_e": 0.28, "segregation_energy_eV": -0.02}}], "lowest_form": {"segregation_energy_eV": {"r²SCAN": -0.17, "PBEsol": -0.18, "RPBE": -0.15}, "agreement": "The methods agree on the sign. In r²SCAN, PBEsol and RPBE the boundary binds the guest. They span 0.03 eV, or 17% of the largest."}, "cohesion": {"method": "The cell is parted at the weakest cut that was found for the clean boundary (others may be as weak) by 13 Å of vacuum, with a dipole correction, and relaxed. The change in the work of separation is the guest's energy on the faces less that in its lowest form at the boundary (Rice and Wang's measure), so a positive one strengthens it and a negative one embrittles it. This is ideal brittle parting, with no plasticity, and it matters only as far as the guest gathers there. r²SCAN relaxed 4 of the potential's forms on the faces.", "lab_check": "This sort passed its lab check, of the sign of a guest's effect on cohesion in metals. Most of those measurements are loose, and the size of the change is unchecked.", "with_the_guest_in_its_lowest_form_on_or_just_under_either_face": {"form": "added, 0.5 Å beyond the outermost plane of a face", "r²SCAN": {"guest_to_neighbours_A": {"Cu": [2.47, 2.48, 2.48, 2.49, 2.51, 2.52]}, "largest_move_of_the_host_A": 0.13, "guest_Bader_charge_e": 0.17, "change_in_work_function_eV": 0.06, "segregation_energy_eV": -0.49}, "change_in_work_of_separation_eV_per_guest": {"r²SCAN": -0.32, "PBEsol": -0.31, "RPBE": -0.23}, "at_this_coverage": {"r²SCAN": {"J_m2": -0.06, "percent_of_the_clean_work": -2.3}}, "agreement": "The methods agree on the sign. In r²SCAN, PBEsol and RPBE it lowers the work of separation of the boundary. They span 0.09 eV, or 28% of the largest."}, "with_the_guest_left_where_that_cut_finds_it": {"form": "in place of Cu, in the outermost plane of a face", "r²SCAN": {"site_without_the_guest": {"neighbours": "6 Cu at a mean 2.46 Å"}, "guest_to_neighbours_A": {"Cu": [2.48, 2.48, 2.51, 2.51, 2.52, 2.53]}, "largest_move_of_the_host_A": 0.05, "guest_Bader_charge_e": 0.19, "change_in_work_function_eV": 0.02, "segregation_energy_eV": -0.47}, "change_in_work_of_separation_eV_per_guest": {"r²SCAN": -0.29, "PBEsol": -0.29, "RPBE": -0.21}, "at_this_coverage": {"r²SCAN": {"J_m2": -0.06, "percent_of_the_clean_work": -2.1}}, "agreement": "The methods agree on the sign. In r²SCAN, PBEsol and RPBE it lowers the work of this parting, which isn't the easiest. They span 0.08 eV, or 28% of the largest."}}, "structure": {"about": "The lowest form at the boundary, relaxed in r²SCAN, in Å, from the guest outwards. The boundary is normal to z.", "cell": [[5.363, -7.371, 0.0], [5.363, 7.371, 0.0], [0.0, 0.0, 23.923]], "atoms": "Ga 0.00 0.00 0.00; Cu 0.00 0.05 2.32; Cu 0.00 -2.11 -1.11; Cu 0.00 2.18 1.13; Cu -1.80 -0.39 -1.63; Cu 1.80 -0.39 -1.63; Cu 0.00 1.42 -2.09; Cu -1.80 1.83 -0.41; Cu 1.80 1.83 -0.41; Cu 1.82 -1.56 1.23; Cu -1.82 -1.56 1.24; Cu 0.00 -0.80 -3.33; Cu 0.00 -3.39 1.13; Cu -3.57 0.04 -0.02; Cu 3.58 0.04 -0.02; Cu -1.79 1.83 2.67; Cu 1.79 1.83 2.67; Cu 0.00 3.67 -0.73; Cu 0.00 -2.09 3.34; Cu 1.79 -3.71 -0.73; Cu -1.79 -3.71 -0.73; Cu 1.79 -2.51 -2.91; Cu -1.79 -2.51 -2.91; Cu -3.59 0.05 2.29; Cu 3.59 0.05 2.29; Cu -3.57 -2.10 -1.07; Cu 3.57 -2.10 -1.07; Cu -1.80 -0.39 3.87; Cu 1.79 0.96 -3.78; Cu 1.80 -0.39 3.88; Cu -1.79 0.96 -3.78; Cu -3.58 2.18 1.13; Cu 3.58 2.18 1.13; Cu -3.58 1.42 -2.09; Cu 3.58 1.42 -2.09; Cu 1.79 3.16 -2.50; Cu -1.79 3.16 -2.50; Cu -1.78 3.98 1.13; Cu 1.78 3.98 1.13; Cu 0.00 1.43 4.35; Cu 0.00 3.66 2.98; Cu 0.00 -4.22 -2.50; Cu 3.58 -0.79 -3.32; Cu -3.58 -0.79 -3.32; Cu 0.00 2.71 -4.23; Cu 1.79 -3.71 2.98; Cu -1.79 -3.71 2.99; Cu 3.58 -2.09 3.32; Cu -3.58 -2.09 3.32; Cu 1.79 -1.21 -5.06; Cu 0.00 -2.94 -4.66; Cu -1.79 -1.21 -5.06; Cu 0.00 0.52 -5.49; Cu 0.00 -5.55 -0.41; Cu 0.00 -0.78 5.57; Cu 0.00 4.86 -2.90; Cu 3.58 1.43 4.34; Cu -3.58 1.43 4.34; Cu 0.00 5.83 1.12; Cu 1.79 3.17 4.75; Cu -1.79 3.17 4.75; Cu 1.79 -2.50 5.16; Cu -1.79 -2.50 5.16; Cu 0.00 -5.54 2.67; Cu 0.00 -4.20 4.75; Cu 1.79 0.97 6.03; Cu -1.79 0.97 6.03; Cu 1.78 -4.66 -4.24; Cu -1.79 -4.66 -4.23; Cu 3.57 0.52 -5.49; Cu -3.58 0.52 -5.49; Cu 1.78 2.27 -5.95; Cu -1.79 2.27 -5.95; Cu 3.58 -0.79 5.58; Cu -3.58 -0.78 5.58; Cu 1.78 4.44 -4.66; Cu -1.79 4.44 -4.66; Cu -0.01 -1.63 -6.81; Cu 0.00 2.72 6.49; Cu 0.00 4.87 5.15; Cu 0.00 6.98 -1.61; Cu 0.00 -6.41 -3.77; Cu 1.78 0.07 -7.22; Cu 1.78 -3.35 -6.40; Cu -1.79 0.07 -7.22; Cu -1.79 -3.35 -6.40; Cu 0.00 -2.92 6.91; Cu -0.01 4.02 -6.41; Cu 1.78 -1.20 7.32; Cu -1.79 -1.20 7.32; Cu -0.01 0.52 7.74; Cu -0.01 -5.10 -5.95; Cu -0.01 1.81 -7.63; Cu 3.57 -1.64 -6.81; Cu -3.58 -1.63 -6.82; Cu 0.00 6.16 -5.07; Cu 0.00 6.99 3.88; Cu 1.78 -4.65 6.49; Cu -1.79 -4.65 6.49; Cu 1.78 4.45 6.91; Cu -1.79 4.45 6.91; Cu 3.57 0.52 7.74; Cu -3.58 0.52 7.74; Cu 3.57 1.81 -7.63; Cu -3.58 1.81 -7.63; Cu 1.78 2.27 8.20; Cu -1.79 2.27 8.20; Cu 0.00 -6.40 6.04; Cu -0.01 -3.75 -8.10; Cu -0.01 -0.43 -8.98; Cu 1.78 3.63 -8.10; Cu 1.78 -2.04 -8.64; Cu -1.80 3.63 -8.10; Cu -1.80 -2.04 -8.64; Cu -0.01 -1.63 9.07; Cu 1.78 -3.35 8.66; Cu -1.79 -3.35 8.66; Cu -0.01 4.02 8.66; Cu 0.00 6.16 7.32; Cu 1.78 1.42 -9.30; Cu -1.80 1.42 -9.30; Cu 1.78 0.07 9.48; Cu -1.79 0.07 9.48; Cu -0.01 -5.10 8.20; Cu 3.57 -0.43 -8.98; Cu -3.58 -0.43 -8.98; Cu 3.57 -1.63 9.07; Cu -3.58 -1.63 9.07; Cu -0.01 1.81 9.89; Cu -0.01 5.33 -8.64; Cu -0.01 3.20 -9.68; Cu -0.01 -7.30 -7.22; Cu 3.57 1.81 9.89; Cu -3.58 1.81 9.89; Cu 1.78 -4.17 -9.68; Cu -1.80 -4.17 -9.68; Cu -0.01 1.06 -10.83; Cu 1.78 -0.75 -10.83; Cu -1.80 -0.75 -10.83; Cu -0.01 -3.74 10.36; Cu -0.01 -5.96 -9.30; Cu 1.78 3.63 10.36; Cu -1.80 3.63 10.36; Cu -0.01 -2.60 -10.83; Cu 1.78 -2.04 10.90; Cu -1.80 -2.04 10.90; Cu -0.01 -0.43 11.24; Cu 3.57 1.06 -10.83; Cu -3.58 1.06 -10.83; Cu 1.78 1.42 11.56; Cu -1.80 1.42 11.56; Cu 3.57 -0.43 11.24; Cu -3.58 -0.43 11.24; Cu -0.01 -7.30 9.48; Cu 1.78 4.77 -10.83; Cu -1.80 4.77 -10.83; Cu -0.01 5.33 10.90; Cu -0.01 3.20 11.94; Cu -0.01 6.62 -10.83; Cu 1.78 -4.17 11.94; Cu -1.80 -4.17 11.94; Cu -0.01 -5.96 11.56"}, "run_times": ["relaxations with the learned potential PET-MAD, which propose the guest's sites, 3 runs (108 to 162 atoms): 122 to 142 s each on 16 vCPUs (AMD EPYC, Intel Xeon).", "r²SCAN relaxation, 14 runs (108 to 163 atoms): 95 to 936 s each on 8 vCPUs (AMD EPYC, Intel Xeon).", "r²SCAN single point, with a search for lower electronic states, in the DFT code, 8 runs (108 to 162 atoms): 354 to 2,420 s each on 16 vCPUs (AMD EPYC, AMD EPYC 9755, Intel Xeon, Intel Xeon 6975P-C, Intel Xeon Platinum 8375C).", "PBEsol stresses of the perfect crystal, for its lattice, in the DFT code (1 atoms): 4 s on 16 vCPUs (AMD EPYC).", "PBEsol single point, with a search for lower electronic states, in the DFT code, 2 runs (108 atoms): 319 to 649 s each on 8 vCPUs (AMD EPYC, Intel Xeon).", "RPBE stresses of the perfect crystal, for its lattice, in the DFT code (1 atoms): 5 s on 16 vCPUs (AMD EPYC).", "RPBE single point, with a search for lower electronic states, in the DFT code, 2 runs (108 atoms): 466 to 507 s each on 8 vCPUs (AMD EPYC).", "r²SCAN single point, with a search for lower electronic states, in the DFT code, 2 runs (162 atoms): 61 to 83 s each on one H200.", "PBEsol single point, with a search for lower electronic states, in the DFT code, 3 runs (162 to 163 atoms): 28 to 33 s each on one H100.", "PBEsol single point, with a search for lower electronic states, in the DFT code (162 atoms): 546 s on 16 vCPUs (AMD EPYC).", "RPBE single point, with a search for lower electronic states, in the DFT code, 3 runs (162 to 163 atoms): 28 to 40 s each on one H100.", "RPBE single point, with a search for lower electronic states, in the DFT code (162 atoms): 647 s on 16 vCPUs (Intel Xeon).", "r²SCAN relaxation (162 atoms): 13 s on one H200.", "r²SCAN relaxation, 5 runs (162 to 163 atoms): 13 to 17 s each on one H100.", "r²SCAN single point, with a search for lower electronic states, in the DFT code, 2 runs (162 to 163 atoms): 77 to 83 s each on one H100.", "PBEsol single point, with a search for lower electronic states, in the DFT code (162 atoms): 30 s on one H200.", "RPBE single point, with a search for lower electronic states, in the DFT code (162 atoms): 32 s on one H200."]}